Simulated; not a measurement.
{"series": "Adsorption of OHx on amorphous HfO₂ with 6.7 F per nm²", "what_changes": "the number of H", "about": "These values are gathered from the members' own records, and the series may have further members that aren't given here. A pair of members is compared in the methods that have both. The methods disagree on it if two put it in opposite orders, each by more than any stated margin, and it's otherwise too close to tell if one is within that margin. Signs are counted likewise. A percentage is null where the mean size is within the margin. Agreement between methods doesn't show that they're right.", "quantities": [{"quantity": "adsorption energy, in eV", "methods_and_checks": ["Plane-wave PAW DFT, with one adsorbate in a periodic slab's cell. A learned potential proposed the poses, r²SCAN+rVV10 relaxed the best, and the other functionals took its lowest structure, which they relaxed again on metals and left as it was elsewhere, so another form may be lower in them. Each value is for the lowest structure found in which the adsorbate stays whole, counted from the clean slab and the free adsorbate, and is negative for binding. A member that reacted in every start, or in effect in its lowest structure, is missing. Reactions weren't searched for and no barrier was calculated, so a member with no remark on a lower product may be only metastable too. Members can also differ in their cell, as each one's coverage shows, and unlike surfaces in their slab's thickness and in how fully they're ended."], "members": [{"member": "O", "note": "0.8 per nm²; O bonded to the surface's Hf at 2.15 Å, with 1 Hf–O bond of the slab opened, reaching below the outermost atoms; counted from a metastable form of the clean slab; its class is unchecked against measurements", "r²SCAN+rVV10": -2.47, "rev-vdW-DF2": -2.7, "RPBE-D3": -2.22, "HSE06-D3": -2.24, "ωB97M-V": -2.27}, {"member": "OH", "note": "0.8 per nm²; O bonded to the surface's Hf at 2.15 Å, with 1 Hf–F bond of the slab opened, reaching below the outermost atoms; counted from a metastable form of the clean slab; its class is unchecked against measurements", "r²SCAN+rVV10": -1.82, "rev-vdW-DF2": -1.89, "RPBE-D3": -1.61, "HSE06-D3": -1.58, "ωB97M-V": -1.47}, {"member": "H2O", "note": "0.8 per nm²; O bonded to the surface's Hf at 2.25 Å, hydrogen-bonded, with 1 Hf–F bond of the slab opened, reaching below the outermost atoms; counted from a metastable form of the clean slab; its class is unchecked against measurements", "r²SCAN+rVV10": -1.36, "rev-vdW-DF2": -1.19, "RPBE-D3": -1.08, "HSE06-D3": -1.32, "ωB97M-V": -1.29}], "agreement": {"margin": 0.05, "all methods": {"on_each_member's_sign": {"agree": 3, "disagree": 0}, "on_each_pair's_order": {"agree": 3, "disagree": 0}}, "rev-vdW-DF2 against r²SCAN+rVV10": {"on_each_member's_sign": {"agree": 3, "disagree": 0}, "on_each_pair's_order": {"agree": 3, "disagree": 0}, "mean_difference": -0.0433, "mean_absolute_difference_as_percent_of_the_mean_size": 8.3, "mean_absolute_difference_in_changes_between_members_as_percent_of_their_mean_size": 36.0}, "RPBE-D3 against r²SCAN+rVV10": {"on_each_member's_sign": {"agree": 3, "disagree": 0}, "on_each_pair's_order": {"agree": 3, "disagree": 0}, "mean_difference": 0.247, "mean_absolute_difference_as_percent_of_the_mean_size": 13.1, "mean_absolute_difference_in_changes_between_members_as_percent_of_their_mean_size": 6.3}, "HSE06-D3 against r²SCAN+rVV10": {"on_each_member's_sign": {"agree": 3, "disagree": 0}, "on_each_pair's_order": {"agree": 3, "disagree": 0}, "mean_difference": 0.17, "mean_absolute_difference_as_percent_of_the_mean_size": 9.0, "mean_absolute_difference_in_changes_between_members_as_percent_of_their_mean_size": 18.0}, "ωB97M-V against r²SCAN+rVV10": {"on_each_member's_sign": {"agree": 3, "disagree": 0}, "on_each_pair's_order": {"agree": 3, "disagree": 0}, "mean_difference": 0.207, "mean_absolute_difference_as_percent_of_the_mean_size": 11.0, "mean_absolute_difference_in_changes_between_members_as_percent_of_their_mean_size": 25.2}}}]}